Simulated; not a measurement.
{"material": "P-3m1 AgScSe₂(10-12) on R-3m Ba₂PCl(0001)", "family": "junctions of semiconductors and insulators", "design": {"substrate": "Ba2PCl", "film": "AgScSe2", "fit": 1}, "method": "One abrupt interface between two stoichiometric slabs in vacuum, at 0 K, with the film strained to the substrate. Indices are on the axes of each space group's standard setting. Each crystal was relaxed beforehand in r²SCAN+rVV10 in VASP. The learned potential PET-MAD ranked its faces and endings, and with D3 chose the arrangement, and but for magnetic metals and some other magnets set the film's thinning and inner displacements and each slab's far face, which DFT holds as they are. r²SCAN+rVV10 in our DFT code (PAW, 480 eV, dipole correction) relaxed up to 6 Å on each side of the interface, and the same atoms of each slab alone, for up to three pairs of endings. The values are those of the pair with the highest work of separation less the cost of its two cuts, which is the potential's less what the bare slabs gain in DFT. That pair's bare film is then compared, by its shape, with a table, made once beforehand, of the substrates that this library's calculations relaxed for the same cut of its face. Here the most like of them lies clearly above the lowest in a cell that tiles this one, of those with no more paired anions. So the film is also started from that lowest slab, strained to fit, and relaxed and run in the same way as the search's. It ends 0.11 J/m² lower, so the work of separation, the film's bare levels and the dipole are that film's. The field that carries the film's band edges to the interface in the joined cell is still fitted with the search's own film. Band edges are those of the unstrained bulk crystals in HSE06, plus any spin–orbit shift, lined up by the atoms' potentials in each slab's middle, and followed to the interface along any field there. The spin–orbit shifts of Ba₂PCl and AgScSe₂ are from r²SCAN in VASP.", "check_against_measurements": {"summary": "The valence offsets were compared with published measurements on 103 pairs, whatever face was measured, and the conduction offsets on 40, many of them derived from measured gaps. They were 0.91 and 0.93 eV off (root mean square). Half of the valence offsets were within 0.38 eV, but 19 missed by over 1 eV, and the worst by 3.9 eV. Sorted afterwards, those with a face that is said to be made neutral by a partly filled plane, or with a warning of a field, did no better than predicting no change, and those with a gap of over 6 eV were about 1.2 eV off. The work and the dipole are unchecked. About a fifth of the library was added after this comparison: most of its magnets, ordered alloys and semimetals, every crystal of over 24 atoms, and those with Pr, Nd or a noble gas.", "properties": {"valence offset": {"bar": "missed, with a mean error in a change of 0.92 eV, against a bar of 0.35 and 1.76 for predicting no change", "least_change_taken_as_resolved": "0.95 eV"}, "conduction offset": {"bar": "missed, with a mean error in a change of 0.70 eV, against a bar of 0.35 and 1.42 for predicting no change", "least_change_taken_as_resolved": "0.95 eV"}}}, "known_limit": "Our DFT code often warns that a k-mesh, which is shifted off Γ, lacks the crystal's symmetry. For 107 bulk crystals with that warning, the HSE06 gaps were within 0.1 eV of VASP's. Its effect on the slabs is untested.", "warnings": ["Nothing tests how far the two crystals would react in time, or whether this interface could be grown. Other faces, endings or oxygen contents can give very different values."], "caution": "Some of these results are doubtful; see the notes after them.", "substrate": {"formula": "Ba2PCl", "space_group": "R-3m", "lattice_lengths_A": [4.645, 4.645, 22.327], "face": "(0001)", "cells_in_the_ending": 2, "outer_planes_before_relaxing": "Cl, Ba₂ at 2.0 Å", "on_the_relaxed_bare_face": "each element's outermost atom lies at a depth of 0.0 Å for Cl, 1.7 Å for Ba and 3.4 Å for P", "hse06_gap_eV": 1.82, "r2scan_rvv10_gap_without_spin_orbit_coupling_eV": 1.33, "spin_orbit_coupling_included": true, "bare_ionisation_energy_eV": 4.37, "bare_electron_affinity_eV": 2.55}, "film": {"formula": "AgScSe2", "space_group": "P-3m1", "lattice_lengths_A": [3.885, 3.885, 6.591], "face": "(10-12)", "cells_in_the_ending": 1, "outer_planes_before_relaxing": "Se, AgSc at 0.3 Å, Se at 0.6 Å, Se at 2.4 Å", "on_the_relaxed_bare_face": "each element's outermost atom lies at a depth of 0.0 Å for Se, 0.5 Å for Sc and 1.1 Å for Ag", "note": "The lattice lengths are the unstrained crystal's, and the bare levels the strained film's.", "hse06_gap_eV": 1.35, "r2scan_rvv10_gap_without_spin_orbit_coupling_eV": 0.91, "spin_orbit_coupling_included": true, "bare_ionisation_energy_eV": 5.46, "bare_electron_affinity_eV": 4.1}, "fit": "2 cells of AgScSe₂(10-12) on 4 of Ba₂PCl(0001), with [1-210] along [01-10], in 74.7 Å² and 128 atoms; the film is strained by +3.5% and −1.4% in the plane and −0.5% along its normal", "values": {"valence_offset_eV": -0.78, "conduction_offset_eV": -1.25, "work_of_separation_J_per_m2": 0.45, "shortest_distance_across_A": 2.44, "interface_dipole_eV": null, "alignment": "staggered (type II), with the lower conduction edge in AgScSe₂ and the higher valence edge in Ba₂PCl"}, "standard_errors": {"valence_offset_eV": 0.2, "conduction_offset_eV": 0.2, "interface_dipole_eV": null}, "definitions": {"valence_offset_eV": "The film's valence edge less the substrate's.", "conduction_offset_eV": "The film's conduction edge less the substrate's.", "work_of_separation_J_per_m2": "The energy to part the interface into two relaxed slabs, with the film still strained.", "shortest_distance_across_A": "The shortest distance between an atom of the substrate and one of the film.", "interface_dipole_eV": "How far joining raises the film's levels against the substrate's, from where a common vacuum level puts them.", "standard_errors": "Rough allowances for tied endings, a field in a slab, charge in r²SCAN's bands or a semimetal's gap on the k-mesh. They aren't statistical, and leave out the method's own error."}, "search": ["the learned potential PET-MAD, with D3's dispersion, relaxed 32 placings, and has a work of separation of 0.62 J/m² for this one, against its own bare slabs", "Ba₂PCl(0001) is made neutral by a partly filled outer plane, and ends, before relaxing and in 2 cells of its face, in Cl, Ba₂ at 2.0 Å", "AgScSe₂ ends, before relaxing and in one cell of its face, in Se, AgSc at 0.3 Å, Se at 0.6 Å, Se at 2.4 Å"], "other_endings": [], "bonding": "shortest distance across 2.44 Å (Sc–Cl, the film's atom first); contacts within 1.17 times their covalent radii and 0.7 Å of both atoms' shortest: Sc–Cl 1.3 per nm² at 2.44 Å, Ag–Cl 1.3 per nm² at 2.66 Å, Se–Ba 5.4 per nm² at 3.55–3.91 Å, Sc–Ba 1.3 per nm² at 4.26 Å", "structure": {"cell_A": [[-6.967, 4.022, 0.0], [-4.645, -8.045, 0.0], [0.0, 0.0, 60.48]], "symbols": "Cl Ba Ba P P Ba Ba Cl Cl Ba Ba P P Ba Ba Cl Cl Ba Ba P P Ba Ba Cl Cl Ba Ba P P Ba Ba Cl Cl Ba Ba P P Ba Ba Cl Cl Ba Ba P P Ba Ba Cl Se Ag Sc Se Se Ag Sc Se Se Ag Sc Se Se Ag Sc Se Se Ag Sc Se Se Ag Sc Se Se Ag Sc Se Se Ag Sc Se Se Ag Sc Se Se Ag Sc Se Se Ag Sc Se Se Ag Sc Se Se Ag Sc Se Se Ag Sc Se Se Ag Sc Se Se Ag Sc Se Se Ag Sc Se Se Ag Sc Se Se Ag Sc Se Se Ag Sc Se", "substrate_atoms": 48, "positions_from_the_learned_potential_A": [[-4.58, -2.72, 7.63], [-4.53, -0.07, 9.34], [-0.1, 0.06, 9.49], [-6.98, -1.34, 11.06], [-2.32, -1.35, 11.17], [-6.92, 1.31, 12.77], [-4.69, -2.66, 12.8], [-2.32, -4.02, 14.87], [-4.64, 0.0, 14.87], [-2.32, -1.34, 16.91], [-4.64, 2.68, 16.91], [-4.64, -2.68, 18.59], [-6.97, 1.34, 18.59], [-4.64, 0.0, 20.28], [-9.29, 0.0, 20.28], [-6.97, -1.34, 22.31], [-2.32, -1.34, 22.31], [-6.97, 1.34, 24.49], [-2.34, 1.34, 24.46], [-2.34, -3.96, 26.13], [-4.58, -0.04, 26.11], [-2.27, -1.39, 28.01], [-6.93, -1.24, 27.84], [-6.94, 1.35, 29.53], [-2.25, 1.3, 7.63], [-6.85, -4.09, 9.34], [-2.43, -3.96, 9.49], [-4.66, 2.68, 11.06], [-4.64, -5.37, 11.17], [-9.25, -2.71, 12.77], [-2.37, 1.36, 12.8], [-4.64, -8.04, 14.87], [-6.97, -4.02, 14.87], [-4.64, -5.36, 16.91], [-6.97, -1.34, 16.91], [-6.97, -6.7, 18.59], [-9.29, -2.68, 18.59], [-6.97, -4.02, 20.28], [-11.61, -4.02, 20.28], [-9.29, -5.36, 22.31], [-4.64, -5.36, 22.31], [-9.32, -2.67, 24.52], [-4.65, -2.67, 24.46], [-0.07, -0.01, 26.13], [-6.98, -4.01, 26.07], [-4.71, -5.33, 27.81], [-4.71, 2.63, 27.83], [-9.31, -2.64, 29.0], [-10.0, -3.21, 52.85], [-8.49, -0.58, 52.2], [-4.51, 2.29, 52.4], [-7.17, 1.69, 52.47], [-7.08, -2.18, 50.49], [-5.7, 0.26, 50.37], [-9.75, -2.77, 50.24], [-8.92, -5.38, 49.84], [-7.63, 0.9, 48.18], [-6.23, 3.32, 47.86], [-6.81, -1.71, 47.86], [-9.47, -2.31, 47.55], [-1.22, -0.07, 45.84], [-7.94, -3.68, 45.52], [-7.36, 1.35, 45.52], [-6.54, -1.26, 45.2], [-9.9, -3.04, 43.49], [-8.5, -0.62, 43.18], [-4.44, 2.39, 43.18], [-7.1, 1.8, 42.86], [-3.49, -4.01, 41.15], [-5.57, 0.42, 40.84], [-9.64, -2.59, 40.83], [-8.81, -5.2, 40.52], [-7.53, 1.06, 38.81], [-6.13, 3.48, 38.49], [-6.71, -1.54, 38.49], [-9.37, -2.14, 38.18], [-1.12, 0.1, 36.47], [-7.85, -3.51, 36.15], [-7.27, 1.51, 36.15], [-6.44, -1.06, 35.87], [-9.8, -2.85, 34.07], [-8.02, -0.78, 33.66], [-8.98, -5.47, 33.81], [-7.0, 1.97, 33.5], [-3.53, -3.93, 30.95], [-5.58, 0.47, 31.7], [-9.63, -2.48, 31.43], [-8.62, -5.1, 31.2], [-6.51, -5.22, 52.85], [-5.0, -2.6, 52.2], [-1.02, 0.28, 52.4], [-3.69, -0.32, 52.47], [-3.6, -4.2, 50.49], [-2.21, -1.75, 50.37], [-6.26, -4.78, 50.24], [-5.44, -7.39, 49.84], [-4.14, -1.11, 48.18], [-2.74, 1.31, 47.86], [-3.32, -3.72, 47.86], [-5.98, -4.32, 47.55], [-4.7, 1.94, 45.84], [-4.46, -5.69, 45.52], [-3.88, -0.66, 45.52], [-3.06, -3.27, 45.2], [-6.42, -5.05, 43.49], [-5.02, -2.63, 43.18], [-0.95, 0.38, 43.18], [-3.61, -0.21, 42.86], [-6.97, -2.0, 41.15], [-2.09, -1.59, 40.84], [-6.15, -4.6, 40.83], [-5.33, -7.21, 40.52], [-4.05, -0.95, 38.81], [-2.65, 1.47, 38.49], [-3.23, -3.56, 38.49], [-5.89, -4.15, 38.18], [-4.6, 2.11, 36.47], [-4.36, -5.53, 36.15], [-3.78, -0.5, 36.15], [-2.96, -3.11, 35.79], [-6.28, -4.88, 34.2], [-5.35, -2.27, 33.72], [-5.5, -7.52, 33.76], [-3.52, -0.04, 33.5], [-6.84, -1.93, 31.43], [-2.62, -2.53, 32.87], [-6.04, -4.54, 31.68], [-5.31, -7.06, 31.1]], "relaxed_positions_A": [[-4.58, -2.72, 7.63], [-4.53, -0.07, 9.34], [-0.1, 0.06, 9.49], [-6.98, -1.34, 11.06], [-2.32, -1.35, 11.17], [-6.92, 1.31, 12.77], [-4.69, -2.66, 12.8], [-2.32, -4.02, 14.87], [-4.64, 0.0, 14.87], [-2.32, -1.34, 16.91], [-4.64, 2.68, 16.91], [-4.64, -2.68, 18.59], [-6.97, 1.34, 18.59], [-4.64, 0.0, 20.28], [-9.29, 0.0, 20.28], [-6.97, -1.34, 22.31], [-2.32, -1.34, 22.31], [-6.96, 1.34, 24.37], [-2.33, 1.34, 24.36], [-2.33, -3.99, 26.06], [-4.59, -0.03, 26.06], [-2.26, -1.39, 27.83], [-6.94, -1.25, 27.77], [-6.96, 1.35, 29.52], [-2.25, 1.3, 7.63], [-6.85, -4.09, 9.34], [-2.43, -3.96, 9.49], [-4.66, 2.68, 11.06], [-4.64, -5.37, 11.17], [-9.25, -2.71, 12.77], [-2.37, 1.36, 12.8], [-4.64, -8.04, 14.87], [-6.97, -4.02, 14.87], [-4.64, -5.36, 16.91], [-6.97, -1.34, 16.91], [-6.97, -6.7, 18.59], [-9.29, -2.68, 18.59], [-6.97, -4.02, 20.28], [-11.61, -4.02, 20.28], [-9.29, -5.36, 22.31], [-4.64, -5.36, 22.31], [-9.3, -2.67, 24.39], [-4.65, -2.67, 24.36], [-0.04, -0.0, 26.06], [-6.98, -4.01, 26.05], [-4.69, -5.33, 27.7], [-4.7, 2.63, 27.76], [-9.32, -2.65, 29.0], [-9.99, -3.2, 52.86], [-8.48, -0.58, 52.2], [-4.5, 2.3, 52.4], [-7.17, 1.69, 52.48], [-7.08, -2.18, 50.5], [-5.69, 0.26, 50.37], [-9.74, -2.77, 50.25], [-8.92, -5.37, 49.85], [-7.62, 0.9, 48.18], [-6.22, 3.32, 47.86], [-6.8, -1.71, 47.86], [-9.46, -2.3, 47.55], [-1.21, -0.06, 45.84], [-7.94, -3.68, 45.52], [-7.36, 1.35, 45.52], [-6.53, -1.26, 45.21], [-9.9, -3.04, 43.49], [-8.49, -0.62, 43.18], [-4.43, 2.4, 43.18], [-7.09, 1.8, 42.86], [-3.49, -4.0, 41.15], [-5.57, 0.43, 40.84], [-9.63, -2.59, 40.84], [-8.81, -5.19, 40.52], [-7.53, 1.07, 38.81], [-6.12, 3.49, 38.5], [-6.7, -1.54, 38.49], [-9.36, -2.14, 38.18], [-1.12, 0.1, 36.47], [-7.84, -3.51, 36.15], [-7.26, 1.52, 36.15], [-6.44, -1.06, 35.86], [-9.79, -2.84, 34.1], [-7.99, -0.79, 33.56], [-8.98, -5.45, 33.81], [-6.99, 1.97, 33.51], [-3.52, -3.96, 31.03], [-5.59, 0.47, 31.63], [-9.63, -2.51, 31.42], [-8.63, -5.13, 31.22], [-6.51, -5.21, 52.86], [-5.0, -2.59, 52.2], [-1.02, 0.29, 52.4], [-3.69, -0.32, 52.48], [-3.59, -4.19, 50.5], [-2.21, -1.75, 50.37], [-6.26, -4.78, 50.25], [-5.43, -7.38, 49.85], [-4.14, -1.11, 48.18], [-2.74, 1.31, 47.86], [-3.32, -3.72, 47.86], [-5.98, -4.31, 47.55], [-4.69, 1.95, 45.84], [-4.45, -5.69, 45.52], [-3.87, -0.66, 45.52], [-3.05, -3.27, 45.21], [-6.41, -5.05, 43.49], [-5.01, -2.63, 43.18], [-0.95, 0.39, 43.18], [-3.61, -0.21, 42.86], [-6.97, -1.99, 41.15], [-2.08, -1.58, 40.84], [-6.15, -4.6, 40.84], [-5.32, -7.21, 40.52], [-4.04, -0.94, 38.81], [-2.64, 1.48, 38.5], [-3.22, -3.55, 38.49], [-5.88, -4.15, 38.18], [-4.6, 2.12, 36.47], [-4.36, -5.52, 36.15], [-3.78, -0.49, 36.15], [-2.96, -3.1, 35.82], [-6.28, -4.87, 34.22], [-5.36, -2.25, 33.64], [-5.5, -7.53, 33.75], [-3.53, -0.03, 33.51], [-6.83, -1.95, 31.38], [-2.61, -2.52, 32.91], [-6.05, -4.56, 31.66], [-5.32, -7.08, 31.14]], "largest_force_eV_per_A": 0.02}, "notes_on_the_results": {"warnings": ["Ba₂PCl's bare levels, and so the dipole, are those of its partly filled plane, and may be far from a real surface's. So may the line-up, where the crystals hardly bond.", "In r²SCAN's narrower gaps the two crystals' bands overlap, so charge that passes between them may make the offsets too small.", "The joined cell has rearranged, moving an atom of Ag in AgScSe₂ by 1.9 Å, and another search could end elsewhere.", "Alone, the slab of AgScSe₂ has rearranged, moving an atom of Ag by 2.7 Å. Its bare levels are that slab's, and the work is measured against it.", "The joined cell is the search's own, and wasn't started again from the lower bare film, so it may not be the lowest. A lower one would have a higher work, and could have another line-up and dipole.", "The comparison with measurements had each search's own bare slabs and joined cell, so it doesn't test a work that is found this way."], "why_null": "Values of interface_dipole_eV that aren't known to be sound are left out."}, "run_times": ["structure search with the learned potential PET-MAD and D3 (128 atoms): 190 s on 16 vCPUs (AMD EPYC).", "r²SCAN+rVV10 potentials and edges of a bulk crystal in our DFT code, 2 runs (4 atoms): 3 to 6 s each on 16 vCPUs (AMD EPYC).", "HSE06 band edges of a bulk crystal in our DFT code, 2 runs (4 atoms): 13 to 14 s each on 16 vCPUs (AMD EPYC, Intel Xeon).", "r²SCAN+rVV10 relaxation of a slab in our DFT code, 3 runs (48 to 128 atoms): 40 to 662 s each on 16 vCPUs (AMD EPYC, Intel Xeon).", "r²SCAN+rVV10 single point of a slab in our DFT code, 3 runs (48 to 128 atoms): 29 to 504 s each on 16 vCPUs (AMD EPYC, Intel Xeon).", "r²SCAN+rVV10 relaxation of the film that starts from the table's slab in our DFT code (80 atoms): 118 s on 16 vCPUs (Intel Xeon).", "r²SCAN+rVV10 single point of the film that starts from the table's slab in our DFT code (80 atoms): 47 s on 16 vCPUs (Intel Xeon).", "HSE06 band edges of Ba₂PCl, at listed points and over the zone, in our DFT code (4 atoms): 10 s on 16 vCPUs (AMD EPYC).", "HSE06 band edges of AgScSe₂, at listed points and over the zone, in our DFT code (4 atoms): 13 s on 16 vCPUs (Intel Xeon)."]}